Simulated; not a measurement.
{"material": "P-4m2 AlGaAs₂(100) [zincblende (110)] on R-3m Ba₃V₂O₈(01-12)", "family": "junctions of semiconductors and insulators", "design": {"substrate": "Ba3V2O8", "film": "AlGaAs2", "fit": 1}, "method": "One abrupt interface between two stoichiometric slabs in vacuum, at 0 K, with the film strained to the substrate. Indices are on the axes of each space group's standard setting. Each crystal was relaxed beforehand in r²SCAN+rVV10 in VASP. The learned potential PET-MAD ranked its faces and endings, and with D3 chose the arrangement, and but for magnetic metals and some other magnets set the film's thinning and inner displacements and each slab's far face, which DFT holds as they are. r²SCAN+rVV10 in our DFT code (PAW, 480 eV, dipole correction) relaxed up to 6 Å on each side of the interface, and the same atoms of each slab alone, for up to three pairs of endings. The values are those of the pair with the highest work of separation less the cost of its two cuts, which is the potential's less what the bare slabs gain in DFT. Band edges are those of the unstrained bulk crystals in HSE06, plus any spin–orbit shift from r²SCAN in VASP, lined up by the atoms' potentials in each slab's middle, and followed to the interface along any field there.", "check_against_measurements": {"summary": "The valence offsets were compared with published measurements on 103 pairs, whatever face was measured, and the conduction offsets on 40, many of them derived from measured gaps. They were 0.91 and 0.93 eV off (root mean square). Half of the valence offsets were within 0.38 eV, but 19 missed by over 1 eV, and the worst by 3.9 eV. Sorted afterwards, those with a face that is said to be made neutral by a partly filled plane, or with a warning of a field, did no better than predicting no change, and those with a gap of over 6 eV were about 1.2 eV off. The work and the dipole are unchecked. About a fifth of the library was added after this comparison: most of its magnets, ordered alloys and semimetals, every crystal of over 24 atoms, and those with Pr, Nd or a noble gas.", "properties": {"valence offset": {"bar": "missed, with a mean error in a change of 0.92 eV, against a bar of 0.35 and 1.76 for predicting no change", "least_change_taken_as_resolved": "0.95 eV"}, "conduction offset": {"bar": "missed, with a mean error in a change of 0.70 eV, against a bar of 0.35 and 1.42 for predicting no change", "least_change_taken_as_resolved": "0.95 eV"}}}, "known_limit": "Our DFT code often warns that a k-mesh, which is shifted off Γ, lacks the crystal's symmetry. For 107 bulk crystals with that warning, the HSE06 gaps were within 0.1 eV of VASP's. Its effect on the slabs is untested.", "warnings": ["Under this face, AlGaAs₂'s ordered cell has planes with unlike shares of Ga and Al, where a random alloy's are alike. So its bare levels and the values belong to this ordering and ending, and needn't be the alloy's.", "AlGaAs₂ is a small ordered cell, which stands for a crystal whose mixed atoms are usually disordered. Its gap and band edges may differ from a random one's by a few tenths of an eV.", "Nothing tests how far the two crystals would react in time, or whether this interface could be grown. Other faces, endings or oxygen contents can give very different values."], "substrate": {"formula": "Ba3V2O8", "space_group": "R-3m", "lattice_lengths_A": [5.751, 5.751, 21.286], "face": "(01-12)", "cells_in_the_ending": 1, "outer_planes_before_relaxing": "BaO, O at 0.5 Å, V at 1.2 Å, BaO₄ at 2.1 Å", "on_the_relaxed_bare_face": "each element's outermost atom lies at a depth of 0.0 Å for O, 0.5 Å for Ba and 1.3 Å for V", "hse06_gap_eV": 5.34, "r2scan_rvv10_gap_without_spin_orbit_coupling_eV": 4.16, "spin_orbit_coupling_included": true, "bare_ionisation_energy_eV": 6.83, "bare_electron_affinity_eV": 1.49}, "film": {"formula": "AlGaAs2", "space_group": "P-4m2", "lattice_lengths_A": [3.996, 3.996, 5.672], "face": "(100)", "cells_in_the_ending": 1, "outer_planes_before_relaxing": "AlAs, GaAs at 2.0 Å", "on_the_relaxed_bare_face": "each element's outermost atom lies at a depth of 0.0 Å for As, 0.7 Å for Al and 2.1 Å for Ga", "note": "The lattice lengths are the unstrained crystal's, and the bare levels the strained film's.", "hse06_gap_eV": 1.75, "r2scan_rvv10_gap_without_spin_orbit_coupling_eV": 1.46, "spin_orbit_coupling_included": true, "bare_ionisation_energy_eV": 5.4, "bare_electron_affinity_eV": 3.65}, "fit": "2 cells of AlGaAs₂(100) on 1 of Ba₃V₂O₈(01-12), with [001] along [2-1-10], in 45.0 Å² and 100 atoms; the film is strained by +1.4% and −2.0% in the plane and −0.1% along its normal", "values": {"valence_offset_eV": 3.97, "conduction_offset_eV": 0.38, "work_of_separation_J_per_m2": 1.32, "shortest_distance_across_A": 1.85, "interface_dipole_eV": 2.54, "alignment": "staggered (type II), with the lower conduction edge in Ba₃V₂O₈ and the higher valence edge in AlGaAs₂"}, "standard_errors": {}, "definitions": {"valence_offset_eV": "The film's valence edge less the substrate's.", "conduction_offset_eV": "The film's conduction edge less the substrate's.", "work_of_separation_J_per_m2": "The energy to part the interface into two relaxed slabs, with the film still strained.", "shortest_distance_across_A": "The shortest distance between an atom of the substrate and one of the film.", "interface_dipole_eV": "How far joining raises the film's levels against the substrate's, from where a common vacuum level puts them."}, "search": ["the learned potential PET-MAD, with D3's dispersion, relaxed 32 placings of 2 pairs of endings, and has a work of separation of 1.42 J/m² for this one", "Ba₃V₂O₈ ends, before relaxing and in one cell of its face, in BaO, O at 0.5 Å, V at 1.2 Å, BaO₄ at 2.1 Å", "AlGaAs₂ ends, before relaxing and in one cell of its face, in AlAs, GaAs at 2.0 Å", "AlGaAs₂'s indices are on its ordered cell's axes, and its (100) is the (110) face of its parent zincblende"], "other_endings": ["in the same DFT with AlGaAs₂ ending in GaAs, AlAs at 2.0 Å, which ranks 0.47 J/m² behind: valence offset +3.44 eV, conduction offset −0.16 eV, dipole +2.09 eV and work of separation 0.85 J/m², with a bare ionisation energy of 5.49 eV for AlGaAs₂ and Ga–O nearest across (its joined cell's furthest atom, of O, moved 0.48 Å)"], "bonding": "shortest distance across 1.85 Å (Al–O, the film's atom first); contacts within 1.17 times their covalent radii and 0.7 Å of both atoms' shortest: Al–O 4.4 per nm² at 1.85 Å, As–Ba 4.4 per nm² at 3.07–3.15 Å", "structure": {"cell_A": [[5.751, 0.0, 0.0], [0.0, 7.834, 0.0], [0.0, 0.0, 56.0]], "symbols": "O Ba O V O O Ba O O V O Ba O O Ba O V O O Ba O O V O Ba O O Ba O V O O Ba O O V O Ba O O Ba O V O O Ba O O V O Ba O Ga As Al As Ga As Al As Ga As Al As Ga As Al As Ga As Al As Ga As Al As Ga As Al As Ga As Al As Ga As Al As Ga As Al As Ga As Al As Ga As Al As", "substrate_atoms": 52, "positions_from_the_learned_potential_A": [[5.74, 6.18, 7.21], [2.87, 5.49, 7.78], [5.72, 1.03, 8.02], [5.74, 7.28, 8.5], [1.46, 3.85, 9.31], [4.29, 3.85, 9.31], [2.88, 1.53, 9.54], [4.3, 7.01, 9.47], [1.45, 7.02, 9.45], [0.0, 3.64, 10.19], [0.0, 2.11, 10.95], [2.88, 5.39, 11.29], [5.75, 4.82, 11.43], [2.87, 0.28, 11.87], [0.0, 7.56, 12.02], [2.88, 3.01, 12.36], [2.88, 1.48, 13.09], [4.27, 5.93, 13.78], [1.48, 5.93, 13.78], [0.0, 3.61, 13.92], [1.48, 1.3, 14.07], [4.27, 1.3, 14.07], [2.88, 5.74, 14.76], [2.88, 4.2, 15.48], [5.75, 7.49, 15.77], [2.88, 6.95, 15.98], [0.0, 2.38, 16.38], [2.88, 1.84, 16.59], [0.0, 5.14, 16.88], [0.0, 3.59, 17.6], [1.4, 0.2, 18.29], [4.35, 0.2, 18.29], [2.88, 5.72, 18.44], [4.35, 3.41, 18.58], [1.4, 3.41, 18.58], [0.0, 0.02, 19.27], [5.74, 6.3, 19.97], [2.88, 1.75, 20.28], [0.01, 1.2, 20.54], [2.88, 4.49, 20.86], [5.74, 3.95, 20.99], [2.82, 7.26, 21.45], [2.85, 5.68, 22.09], [4.25, 2.18, 22.93], [1.55, 2.13, 23.14], [0.02, 7.71, 22.94], [1.4, 5.43, 22.94], [4.31, 5.5, 22.96], [2.99, 2.03, 24.04], [3.24, 0.52, 24.9], [5.69, 3.97, 24.54], [3.17, 3.39, 25.13], [5.11, 2.0, 48.08], [3.92, 0.05, 48.79], [2.68, 0.04, 46.67], [1.23, 2.0, 46.54], [5.52, 2.0, 44.55], [4.05, 0.04, 44.59], [2.66, 0.04, 42.58], [1.22, 2.0, 42.58], [5.54, 1.98, 40.58], [4.08, 0.02, 40.58], [2.66, 0.04, 38.58], [1.22, 2.0, 38.58], [5.54, 1.98, 36.59], [4.08, 0.02, 36.59], [2.66, 0.04, 34.59], [1.22, 2.0, 34.59], [5.54, 1.98, 32.6], [4.08, 0.02, 32.6], [2.66, 0.0, 30.58], [1.24, 1.98, 30.65], [5.49, 1.94, 28.73], [4.06, 0.0, 28.57], [2.59, 0.13, 26.58], [0.99, 1.91, 26.73], [5.11, 5.92, 48.08], [3.92, 3.96, 48.79], [2.68, 3.96, 46.67], [1.23, 5.92, 46.54], [5.52, 5.91, 44.55], [4.05, 3.96, 44.59], [2.66, 3.96, 42.58], [1.22, 5.92, 42.58], [5.54, 5.9, 40.58], [4.08, 3.94, 40.58], [2.66, 3.96, 38.58], [1.22, 5.92, 38.58], [5.54, 5.9, 36.59], [4.08, 3.94, 36.59], [2.66, 3.96, 34.59], [1.22, 5.92, 34.59], [5.54, 5.9, 32.6], [4.08, 3.94, 32.6], [2.67, 3.97, 30.58], [1.2, 5.9, 30.61], [5.61, 5.94, 28.53], [4.13, 3.96, 28.61], [2.5, 3.82, 26.78], [1.26, 5.96, 26.54]], "relaxed_positions_A": [[5.74, 6.18, 7.21], [2.87, 5.49, 7.78], [5.72, 1.03, 8.02], [5.74, 7.28, 8.5], [1.46, 3.85, 9.31], [4.29, 3.85, 9.31], [2.88, 1.53, 9.54], [4.3, 7.01, 9.47], [1.45, 7.02, 9.45], [0.0, 3.64, 10.19], [0.0, 2.11, 10.95], [2.88, 5.39, 11.29], [5.75, 4.82, 11.43], [2.87, 0.28, 11.87], [0.0, 7.56, 12.02], [2.88, 3.01, 12.36], [2.88, 1.48, 13.09], [4.27, 5.93, 13.78], [1.48, 5.93, 13.78], [0.0, 3.61, 13.92], [1.48, 1.3, 14.07], [4.27, 1.3, 14.07], [2.88, 5.74, 14.76], [2.88, 4.2, 15.48], [5.75, 7.49, 15.77], [2.88, 6.95, 15.98], [0.0, 2.38, 16.38], [2.88, 1.84, 16.59], [0.0, 5.14, 16.88], [0.0, 3.59, 17.6], [1.4, 0.2, 18.29], [4.35, 0.2, 18.29], [2.88, 5.72, 18.44], [4.35, 3.41, 18.58], [1.4, 3.41, 18.58], [0.0, 0.02, 19.27], [5.74, 6.28, 19.9], [2.87, 1.75, 20.32], [0.01, 1.18, 20.55], [2.88, 4.46, 20.85], [5.74, 3.96, 21.02], [2.83, 7.22, 21.33], [2.85, 5.69, 22.05], [4.24, 2.23, 22.87], [1.56, 2.15, 23.06], [-0.02, 7.75, 23.08], [1.38, 5.47, 22.9], [4.29, 5.53, 22.95], [2.98, 2.07, 23.99], [3.29, 0.55, 24.82], [5.69, 4.01, 24.55], [3.16, 3.45, 25.06], [5.13, 2.02, 48.03], [3.94, 0.06, 48.73], [2.7, 0.06, 46.61], [1.24, 2.02, 46.48], [5.54, 2.01, 44.49], [4.07, 0.05, 44.54], [2.68, 0.05, 42.52], [1.24, 2.01, 42.52], [5.56, 2.0, 40.52], [4.1, 0.04, 40.52], [2.68, 0.05, 38.53], [1.24, 2.01, 38.53], [5.56, 2.0, 36.53], [4.1, 0.04, 36.53], [2.68, 0.05, 34.53], [1.24, 2.01, 34.53], [5.56, 2.0, 32.54], [4.1, 0.04, 32.54], [2.68, 0.02, 30.53], [1.26, 2.0, 30.58], [5.51, 1.96, 28.66], [4.09, 0.02, 28.51], [2.65, 0.16, 26.51], [1.01, 1.9, 26.63], [5.13, 5.93, 48.03], [3.94, 3.98, 48.73], [2.7, 3.97, 46.61], [1.24, 5.93, 46.48], [5.54, 5.93, 44.49], [4.07, 3.97, 44.54], [2.68, 3.97, 42.52], [1.24, 5.93, 42.52], [5.56, 5.91, 40.52], [4.1, 3.95, 40.52], [2.68, 3.97, 38.53], [1.24, 5.93, 38.53], [5.56, 5.91, 36.53], [4.1, 3.95, 36.53], [2.68, 3.97, 34.53], [1.24, 5.93, 34.53], [5.56, 5.91, 32.54], [4.1, 3.95, 32.54], [2.69, 3.98, 30.53], [1.21, 5.91, 30.54], [5.63, 5.97, 28.48], [4.15, 3.98, 28.52], [2.49, 3.85, 26.73], [1.28, 6.0, 26.48]], "largest_force_eV_per_A": 0.046}, "run_times": ["structure search with the learned potential PET-MAD and D3 (100 atoms): 153 s on 16 vCPUs (Intel Xeon).", "r²SCAN+rVV10 potentials and edges of a bulk crystal in our DFT code, 2 runs (4 to 13 atoms): 6 to 7 s each on 16 vCPUs (AMD EPYC, Intel Xeon).", "HSE06 band edges of a bulk crystal in our DFT code, 2 runs (4 to 13 atoms): 9 to 21 s each on 16 vCPUs (AMD EPYC).", "r²SCAN+rVV10 relaxation of a slab in our DFT code, 5 runs (48 to 100 atoms): 36 to 572 s each on 16 vCPUs (AMD EPYC).", "r²SCAN+rVV10 single point of a slab in our DFT code, 5 runs (48 to 100 atoms): 32 to 217 s each on 16 vCPUs (AMD EPYC)."]}